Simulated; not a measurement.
{"formula": "La2WO4(TeO3)2", "space_group": "C2/c", "property": "orbital make-up of the electronic states", "method": {"name": "r²SCAN, with Löwdin's projections of the states", "program": "our DFT code", "known_error": "In our tests on 61 crystals, our DFT code and VASP agreed within 0.05 eV on a centre and 1 point on a share nine times in ten, but another choice of orbitals often changes a share by 10 to 60% of itself, and typically moves a centre by 0.1 eV, or by 0.3 for an early metal's d and 0.7 for a metal's p."}, "notes": ["Our DFT code projects the states on free atoms' orbitals, made orthogonal by Löwdin's method, and our own script averages over energy, so counts and shares are approximate.", "A shell's centre is the mean energy of the middle 80% of its filled states, over all its element's atoms, and its marks are the means around their 10% and 90% points. Its count includes its share of the bonds, so a formally empty shell has one too.", "What a shell has below the lowest energy that is counted, as in the 2s bands of N, O and F, is left out, so its count can be short.", "Energies are from the valence-band top, and states are counted down to −12 eV, or −17 for Te 5s. A shell may have gaps between its marks, so its centre is a mean and needn't be a level. Weight in a distant band can pull a mark far out, and the centre too.", "The shares of the highest filled and the lowest empty state are means over any states that are degenerate with them. Those within 0.3 eV can differ, since a flatter band nearby can outweigh that state.", "The rest of the states lies in shells that aren't named, such as most elements' outer s, or in no orbital, as between the atoms. Most metals' empty p shells aren't projected on, so their neighbours' counts and shares take in part of that weight.", "The d shell of La is wide enough to take in part of the neighbours' states, so its weight in the filled states can be too high.", "The f shell of La is empty in the free atom, so its count is mixed in from other states, and its weight in the filled states depends much on the projection.", "r²SCAN puts the empty f levels of La too low, so their share of the lowest empty states can be too high.", "These states are calculated without spin–orbit coupling, which would split Te 5p and W 5d.", "The remaining notes are on the crystal's structure and ground state.", "In a wide-gap oxide of Ti, V, Nb, Ta, Mo or W, the gap in r²SCAN is typically 0 to 15% below the measured edge of absorption, by our tests."], "values": {"filled_shells": {"La 5d": {"electrons_per_atom": 1.1, "centre_eV": -3.0, "lower_mark_eV": -5.3, "upper_mark_eV": -1.2}, "La 4f": {"electrons_per_atom": 0.2, "centre_eV": -2.01, "lower_mark_eV": -4.5, "upper_mark_eV": -0.6}, "W 5d": {"electrons_per_atom": 3.1, "centre_eV": -3.98, "lower_mark_eV": -5.2, "upper_mark_eV": -2.5}, "Te 5s": {"electrons_per_atom": 1.3, "centre_eV": -7.88, "lower_mark_eV": -9.8, "upper_mark_eV": -0.7}, "Te 5p": {"electrons_per_atom": 1.9, "centre_eV": -4.0, "lower_mark_eV": -5.3, "upper_mark_eV": -1.0}, "O 2p": {"electrons_per_atom": 4.9, "centre_eV": -2.35, "lower_mark_eV": -4.8, "upper_mark_eV": -0.6}}, "shares_within_0.3_eV_of_the_valence_band_top_percent": {"O 2p": 83, "Te 5s": 6, "Te 5p": 5, "La 5d": 1, "La 4f": 1, "the rest": 2}, "shares_within_0.3_eV_of_the_conduction_band_bottom_percent": {"W 5d": 49, "O 2p": 25, "Te 5p": 10, "La 5d": 5, "La 4f": 4, "the rest": 7}, "shares_of_the_highest_filled_state_percent": {"O 2p": 83, "Te 5s": 7, "Te 5p": 6, "La 4f": 1, "La 5d": 1, "the rest": 2}, "shares_of_the_lowest_empty_state_percent": {"W 5d": 37, "Te 5p": 21, "O 2p": 20, "La 5d": 7, "La 4f": 2, "Te 5s": 1, "the rest": 12}}, "structure": {"cell": {"a": 12.968, "b": 5.578, "c": 12.238, "beta": 90.01}, "sites": [["La", "8f", 0.0969, 0.2417, 0.4434], ["W", "4e", 0, 0.7093, 0.25], ["Te", "8f", 0.1922, 0.2522, 0.1436], ["O", "8f", 0.0091, 0.3975, 0.6072], ["O", "8f", 0.0831, 0.1236, 0.0608], ["O", "8f", 0.1037, 0.0848, 0.7732], ["O", "8f", 0.1224, 0.4112, 0.2583], ["O", "8f", 0.2228, 0.4761, 0.5548]], "relaxed_in": "r²SCAN", "starting_structure": "a guess, made by putting other elements into another crystal's structure, and relaxing or resizing it with learned potentials"}, "ground_state": {"method": "r²SCAN", "program": "our DFT code", "energy_above_hull_meV_per_atom": 0, "magnetic_order": "none"}, "run_times": {"this_property": ["Our DFT code, r²SCAN single point with density of states (30 atoms, 75 k-points, 605-point k-mesh for the density of states): 74 s on 16 vCPUs (AMD EPYC)."]}}